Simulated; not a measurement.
{"formula": "Mn4Pt15Zn", "space_group": "P4/mmm", "property": "plasma frequency and Fermi velocity", "method": {"name": "r²SCAN", "program": "The DFT code and BoltzTraP2 26.3.1", "known_error": "In our tests on 28 metals, its plasma frequencies missed the measured ones by 13% in the median and were mostly too high, most of all in the magnets Fe and FeSn, at 1.7 and 2.6 times the measured."}, "notes": ["BoltzTraP2 interpolated the bands from 3125 irreducible k-points. The sums over the Fermi surface are at 300 K, without spin–orbit coupling. The plasma frequency is Drude's, unscreened. All electrons are taken to have one mean free path λ, which isn't calculated. Correlations that make electrons heavier are left out.", "These are the figures of the magnetic order that is given, and can change much with that order.", "The remaining notes are on the crystal's structure and ground state.", "r²SCAN can give a metal moments that are too large, or that the real one lacks, and can choose the wrong order."], "structure": {"cell": {"a": 3.908, "c": 19.509}, "sites": [["Mn", "2g", 0, 0, 0.1989], ["Mn", "2g", 0, 0, 0.3999], ["Pt", "1c", 0.5, 0.5, 0], ["Pt", "2e", 0, 0.5, 0.5], ["Pt", "2h", 0.5, 0.5, 0.1994], ["Pt", "2h", 0.5, 0.5, 0.3998], ["Pt", "4i", 0, 0.5, 0.0994], ["Pt", "4i", 0, 0.5, 0.2996], ["Zn", "1a", 0, 0, 0]], "relaxed_in": "r²SCAN", "starting_structure": "a guess, made by putting other elements into another crystal's structure, and relaxing or resizing it with learned potentials"}, "values": {"plasma_frequency_eV": 5.03, "rms_fermi_velocity_1e5_m_per_s": 4.42, "resistivity_times_mean_free_path_1e-16_ohm_m2": 9.47, "lowest_plasma_frequency_eV": 4.71, "highest_plasma_frequency_eV": 5.19, "resistivity_times_mean_free_path_along_best_axis_1e-16_ohm_m2": 8.82, "resistivity_times_mean_free_path_along_worst_axis_1e-16_ohm_m2": 11.1, "spin_polarisation_of_current_percent": 12}, "ground_state": {"method": "r²SCAN", "program": "dft", "energy_above_hull_meV_per_atom": 0, "magnetic_order": "ferromagnetic"}, "notes_on_the_results": {"notes": ["The plasma frequency is 5.19 eV in the ab plane and 4.71 along c, with a root mean square of 5.03.", "The resistivity times λ is 8.82 × 10⁻¹⁶ Ω m² in the ab plane and 11.1 along c, with a harmonic mean of 9.47.", "The mean plasma frequency is 3.76 eV for the majority spin and 3.34 eV for the minority spin, which add in squares. In these sums the two spins have 0.44 and 0.30 states per eV and atom, with root-mean-square velocities of 4.31 and 4.57 × 10⁵ m/s. With one relaxation time, the current's spin polarisation is 12%, in favour of the majority spin."]}, "run_times": {"this_property": ["r²SCAN single point with band energies, 37 runs (20 atoms, 784 k-points, spin-polarised): from 46 s (bands at 84 k-points) to 4.4 min (bands at 160 k-points) on 16 vCPUs, summing to 93 min.", "BoltzTraP2, band interpolation and Boltzmann transport, 6 runs (20 atoms): from 7 s (30 bands, 44 irreducible k-points) to 1.7 min (31 bands, 3,125 irreducible k-points) on 4 vCPUs (AMD EPYC), summing to 2.8 min.", "Together these used 25 vCPU-hours."]}}